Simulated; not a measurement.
{"formula": "Ca4MgSi2N6", "space_group": "Fddd", "property": "effective masses", "method": {"name": "r²SCAN without spin–orbit coupling or phonons, as the bare bands' conductivity masses, averaged over each edge's carriers at 300 K", "program": "The DFT code and BoltzTraP2 26.3.1", "known_error": "In our tests against HSE06 with spin–orbit coupling, r²SCAN's mean masses were 8% off for the electrons of 12 semiconductors and 13% off for the holes of nine, which were mostly too light."}, "notes": ["A carrier's mass is the harmonic mean over directions.", "The distance to the next band is the least at one k-point, among the states within 0.1 eV of the edge.", "Coordinates of k are in the reciprocal axes of the conventional cell.", "The remaining notes are on the crystal's structure and ground state.", "The gap in r²SCAN is typically 20 to 30% too narrow, by our tests."], "structure": {"origin_choice": 2, "cell": {"a": 7.559, "b": 9.624, "c": 19.273}, "sites": [["Ca", "16g", 0.125, 0.125, 0.2876], ["Ca", "16g", 0.125, 0.125, 0.4729], ["Mg", "8a", 0.125, 0.125, 0.125], ["Si", "16e", 0.4682, 0.125, 0.125], ["N", "16f", 0.125, 0.4852, 0.125], ["N", "32h", 0.0884, 0.371, 0.4481]], "relaxed_in": "r²SCAN", "starting_structure": "a guess, made by putting other elements into another crystal's structure, and relaxing or resizing it with learned potentials"}, "values": {"electron_mass_mₑ": 0.5, "electron_masses_by_direction_mₑ": {"along c": 0.43, "along a": 0.47, "along b": 0.62}, "electron_density_of_states_mass_mₑ": 0.53, "effective_density_of_conduction_states_at_300_K_per_cm3": 9.6e+18, "conduction_bottom_at": "Γ", "distance_to_the_next_conduction_band_eV": 0.0, "hole_mass_mₑ": 1.6, "hole_masses_by_direction_mₑ": {"along a": 0.6, "along c": 5.0, "along b": 22}, "hole_density_of_states_mass_mₑ": 4.3, "effective_density_of_valence_states_at_300_K_per_cm3": 2.2e+20, "valence_top_at": "near k = (0.47, 0, 0)", "distance_to_the_next_valence_band_eV": 0.06}, "ground_state": {"method": "r²SCAN", "program": "dft", "energy_above_hull_meV_per_atom": 0, "magnetic_order": "none"}, "run_times": {"this_property": ["r²SCAN single point with band energies, 6 runs (26 atoms, 32 k-points): from 14 s (bands at 40 k-points) to 50 s (bands at 320 k-points) on 16 vCPUs (AMD EPYC), summing to 3.2 min.", "BoltzTraP2, band interpolation and Boltzmann transport (26 atoms, 6 bands, 615 irreducible k-points): 18 s on 4 vCPUs (AMD EPYC).", "Together these used 52 vCPU-minutes."]}}